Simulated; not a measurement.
{"what": "One Ar atom of 25 eV hits Si(100)-(2×1), with one NH₂ and one H on each dimer, and every NH₂ on the same side of the row, along the normal, as an ion from a plasma would", "aimed_at": "point 1 of an evenly scattered sequence", "series": "Other records change one of the energy, the projectile, the angle, the aim and the surface.", "method": "Born–Oppenheimer dynamics on r²SCAN forces from plane-wave PAW DFT in VASP, at a cutoff of 400 eV, with the PAW files Si_GW, H_GW, N_GW_new and Ar_GW, the Γ point, Gaussian smearing of 0.08 eV and no dipole correction. Our script moved the atoms by velocity Verlet, with a varying time step. The slab was relaxed in r²SCAN, to forces of 0.03 eV/Å, and starts at rest, with no thermal or zero-point motion. The Ar arrives as a neutral atom with 25 eV far from the surface, and stands for an ion that has been neutralised on its way in. The atoms at the slab's back are on weak springs, with friction and a mass of at least 16 daltons, so that they take up the shock as a deep solid would. Atoms over 6.1 Å to the side of the first contact have a weaker friction, which takes up what would have spread sideways, unless the projectile has touched them or they're off their sites. Spin-polarised states are tried as atoms come loose. They're also tried every 70 steps while a bond is broken. From 413 fs on, up to 32 more trials come every four steps while a recoil of B, C, N, O, S, Se, Mo or W that has been torn from its bonds has no moment, or has come back with a high spin (when a lower one is tried), and up to 20 of them every ten steps while a bond is broken and there's no spin. A torn recoil counts as loose. If a trial's state is lower, and the atom or group that gains the moment is loose, that gets the difference back as motion, having been pulled back by too high a state. Otherwise the difference is lost. Whatever comes clear of the slab is taken out of the cell, and its energy is corrected for the rest of its way by calculating it and the slab apart. The run ends 60 fs after the last atom had 1 eV or was on its way out, or at a limit of time or steps. It goes on for up to 510 fs after the hardest collision while a halogen, or a projectile heavier than He, is driven in and most of the energy is potential, since it may then rebound. If a bond has changed, an atom other than H is over 2 Å from its place, or the slab has gained or lost an atom, it's then relaxed with its back held, which is a sudden quench.", "surface": "The slab was cut from the bulk crystal, with 7 atomic layers and an H-capped back. The lowest 2 layers and their H are held. The top's arrangement is the lowest in DFT of several that annealing with the learned potential PET-MAD-S proposed. For this impact it was repeated sideways, to 2 times the area and thickened by 2.7 Å of its crystal. The cell is Si₁₄₄N₈H₅₆, over 236 Å², and 13.9 Å thick. Here only 64 atoms count as its back, and the rest are free.", "known_errors": "This is one trajectory, and no yield or mean. The first collision changes smoothly with the aim and the energy, but what leaves and what damage stays can change wholly with a shift of a few tenths of an Å, as a real surface's vibrations would bring. The surface is undamaged, where one under a plasma is soon disordered. The electrons stay in their ground state, so an ion's neutralisation energy and any heating of the electrons are left out. Along the part of its path that lies no more than 1 Å outside the slab, Lindhard and Scharff's formula puts the projectile's loss to them at 1.6 eV (6% of its energy), which is only a rough guide for so slow an atom. The usual cells' sizes and frictions were tested with the learned potential NEP89 and a ZBL repulsion, on 780 impacts of Ar at 25 to 75 eV on 13 surfaces, against cells of about 800 to 1,500 atoms, which for the amorphous ones were wider but no deeper. The projectile's fate was the same in 97%, and the energy that it kept differed by a mean 0.4% of the impact's. Where either cell lost an atom off its top, both lost as many in about 70%. The counts of broken bonds differed by 28% of their mean. This sort of impact hasn't been checked against measurements.", "depths": "Depths count down from the host's top, which is the highest atom of its own elements in the slab at rest, outside any loose molecule, and are negative above that. Bonds are judged by distance.", "first_atoms_near_the_line_of_flight_in_r²SCAN": [{"atom": "H", "depth_Å": -1.77, "off_the_line_by_Å": 1.89, "bonded_to": "1 N", "its_shortest_bond_Å": 1.02, "Bader_charge_e": 0.48}, {"atom": "Si", "depth_Å": 1.24, "off_the_line_by_Å": 1.94, "bonded_to": "4 Si", "its_shortest_bond_Å": 2.35}, {"atom": "Si", "depth_Å": 2.48, "off_the_line_by_Å": 0.15, "bonded_to": "4 Si", "its_shortest_bond_Å": 2.37}, {"atom": "Si", "depth_Å": 3.87, "off_the_line_by_Å": 1.81, "bonded_to": "4 Si", "its_shortest_bond_Å": 2.37}], "outcome_in_r²SCAN": "The Ar hasn't left by the end, when it's 1.3 Å beneath the host's top, with 0.1 eV of kinetic energy. Once relaxed it lies 0.8 Å beneath the host's top, 2.61 Å from the nearest Si. Nothing leaves within 564 fs. Once relaxed, atoms of the slab that have moved by over 1 Å: 1 Si and 3 H (the deepest began 2.5 Å beneath the host's top), of which 1 took a like atom's place (1 with no change of bonds, as when a group turns). The furthest move is 2.11 Å. Bonds between its remaining atoms that are broken: 2 Si–Si. New ones: none.", "the_trajectory_in_r²SCAN": {"fs": 564, "steps": 383, "the_projectile's_greatest_depth_Å": 2.44, "its_closest_approaches_Å": {"H": 2.02, "N": 2.77, "Si": 1.62}, "falls_to_a_lower_electronic_state": ["0.19 eV at 96 fs"], "greatest_kinetic_energy_of_one_of_the_slab's_atoms_eV": {"Si": {"in_the_trajectory": 11.07, "from_a_head-on_collision_of_two_free_atoms": 24.24}, "N": {"in_the_trajectory": 0.16, "from_a_head-on_collision_of_two_free_atoms": 19.22}, "H": {"in_the_trajectory": 0.13, "from_a_head-on_collision_of_two_free_atoms": 2.4}}, "where_the_energy_is_at_the_end_eV": {"the_motion_of_all_that_left": 0.0, "the_motion_of_all_that_stayed": 4.66, "potential_energy": 11.72, "taken_up_by_friction": 8.44, "lost_in_changes_of_electronic_state": 0.31, "lost_by_the_total's_error": -0.14}, "some_steps": {"columns": ["fs", "the projectile's depth, Å", "its kinetic energy, eV", "its nearest atom, Å", "the slab's kinetic energy, eV", "the potential energy, eV"], "rows": [[1.2, -4.08, 25.03, "H 2.98", 0.0, -0.03], [7.1, -3.43, 24.97, "H 2.52", 0.0, 0.03], [13.0, -2.78, 24.75, "H 2.17", 0.01, 0.24], [19.0, -2.13, 24.43, "H 2.02", 0.05, 0.52], [25.0, -1.48, 24.28, "H 2.15", 0.15, 0.56], [31.0, -0.83, 23.93, "H 2.51", 0.23, 0.83], [37.1, -0.18, 22.1, "Si 2.49", 0.27, 2.61], [43.7, 0.46, 16.98, "Si 2.06", 0.62, 7.39], [52.6, 1.13, 6.1, "Si 1.62", 5.21, 13.71], [123.1, 1.9, 0.06, "Si 3.25", 6.81, 17.54], [244.6, 2.28, 0.23, "Si 2.81", 7.18, 14.17], [366.1, 2.19, 0.19, "Si 3.04", 5.64, 13.9], [528.1, 1.5, 0.04, "Si 2.49", 3.91, 13.11]]}}, "the_hardest_collision": {"about": "The step with the greatest force on the projectile, before anything had left. Its potential energy counts from the slab at rest and the projectile far away, and is a single point in each method on r²SCAN's structures. ", "fs": 52.6, "depth_Å": 1.13, "nearest_atom": "Si", "distance_Å": 1.62, "r²SCAN_force_eV_per_Å": 25.0, "the_projectile's_kinetic_energy_eV": 6.1, "potential_energy_eV": {"r²SCAN": 13.71, "r²SCAN+rVV10": 13.52, "PBEsol": 12.81, "RPBE": 14.22}, "the_methods'_spread": "1.41 eV, which is 6% of the impact's energy"}, "afterwards": {"about": "The slab was relaxed in r²SCAN to forces of 0.06 eV/Å, which can leave a few tenths of an eV of strain. The lasting energy is that of this slab over the untouched slab's and the free projectile's. The other methods' are single points on r²SCAN's structures. One k-point couples the damage to its periodic images, so each method's value includes +0.72 eV, by which a shifted 2×2 mesh changes r²SCAN's on the same structures.", "lasting_energy_eV (negative is downhill)": {"r²SCAN": 7.56, "r²SCAN+rVV10": 7.39, "PBEsol": 6.48, "RPBE": 7.43}, "methods_on_its_sign": "they agree", "starting_places_with_no_like_atom_within_1_Å": "1 Si and 2 H", "the_projectile's_place": "-0.09 -0.05 -0.84", "the_furthest_moves_of_over_1_Å": ["H from -0.44 -1.84 1.77 to -0.73 -3.89 2.21", "Si from -0.14 -0.02 -2.48 to -0.14 -0.03 -4.52", "H from -0.35 -3.42 2.26 to 0.55 -2.86 2.52", "H from 2.37 -0.71 2.26 to 3.35 -0.86 2.60"]}, "starting_structure": {"about": "36 atoms at and beneath the first contact, relaxed in r²SCAN. All places are in Cartesian Å, with x and y from the aim, and z from the host's top. The line of flight crosses x = y = 0 at z = 4.25.", "cell": [[10.872, 10.872, 0.0], [-10.872, 10.872, 0.0], [0.0, 0.0, 27.9]], "r²SCAN_gap_on_these_k-points_eV": 1.22, "atoms": ["H 2.37 -0.71 2.26", "H -0.35 -3.42 2.26", "H -0.44 -1.84 1.77", "H 2.27 0.87 1.77", "N 0.06 -2.72 1.65", "N 2.78 0.00 1.65", "H -0.29 2.84 1.37", "H -3.00 0.12 1.37", "Si 3.08 -0.49 0.00", "Si 0.37 -3.21 0.00", "Si -2.35 4.94 0.00", "Si -5.07 2.23 0.00", "Si -0.66 3.21 -0.03", "Si -3.38 0.50 -0.03", "Si 2.05 -4.94 -0.03", "Si 4.77 -2.22 -0.03", "Si 1.30 -1.44 -1.24", "Si -1.58 1.41 -1.24", "Si 4.02 1.28 -1.24", "Si 1.14 4.13 -1.24", "Si -1.42 -4.16 -1.24", "Si -4.30 -1.30 -1.24", "Si 3.86 -4.02 -1.24", "Si -0.14 -0.02 -2.48", "Si 2.57 2.70 -2.48", "Si -2.86 -2.74 -2.48", "Si -2.86 2.70 -2.73", "Si 2.57 -2.74 -2.73", "Si 1.21 1.34 -3.87", "Si -1.51 -1.37 -3.87", "Si 3.93 -1.37 -4.05", "Si 1.21 -4.09 -4.05", "Si -1.51 4.06 -4.05", "Si 2.54 0.01 -5.32", "Si -0.12 2.67 -5.32", "Si -0.18 -2.71 -5.32"]}, "run_times": ["r²SCAN relaxation in VASP (208 atoms): 1,572 s on 32 vCPUs (AMD EPYC).", "single points of a free atom or molecule in VASP, in several spin states (r²SCAN) (1 atoms): 32 s on 16 vCPUs (AMD EPYC).", "a leg of a r²SCAN trajectory in VASP, 11 runs (209 atoms): 6,998 to 7,617 s each on 32 vCPUs (AMD EPYC, Intel Xeon).", "single points in VASP (r²SCAN, r²SCAN+rVV10, PBEsol, RPBE), 3 runs (208 to 209 atoms): 380 to 626 s each on 32 vCPUs (AMD EPYC, Intel Xeon).", "single points of a free atom or molecule in VASP, in several spin states (r²SCAN, r²SCAN+rVV10, PBEsol, RPBE) (1 atoms): 54 s on 16 vCPUs (AMD EPYC).", "r²SCAN relaxation in VASP, after an impact (209 atoms): 8,358 s on 32 vCPUs (AMD EPYC).", "single point in VASP (r²SCAN), 2 runs (208 to 209 atoms): 653 to 1,039 s each on 32 vCPUs (AMD EPYC).", "r²SCAN single point in VASP, with Bader's charges by critic2 (208 atoms): 477 s on 32 vCPUs (AMD EPYC)."]}